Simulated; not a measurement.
{"formula": "Rb2Al(IO3)6", "space_group": "R-3", "property": "magnetic ground state among collinear orders", "method": {"name": "r²SCAN", "program": "dft", "known_error": "On oxides and halides that come out as metals without a U in our tests, it told rightly whether a magnet has a net moment or is an antiferromagnet in 25 of 44, and gave moments to 32 of 38 that have no magnetic order. Its competing phases and elements may have used any of our builds. Put on one zero, their energies agreed within 0.13 meV per atom in nine of ten, but about one magnetic run in fifty ended in another state."}, "notes": ["The moments are spins alone, and a site's is that within a sphere whose radius is about 0.4 of its atom's shortest bond.", "A label such as O1 counts that element's sites, in the structure's order.", "The values with spin–orbit coupling rest on a further run, with no atom moved and the spins started along c. All the others leave it out.", "This is the lowest state found from two collinear starts.", "Without a U, r²SCAN can turn an insulating oxide or halide with moments into a metal.", "r²SCAN can give a metal moments that are too large, or that the real one lacks, and can choose the wrong order."], "caution": "Some of these results are doubtful; see the notes after them.", "structure": {"cell": {"a": 11.389, "c": 11.278}, "sites": [["Rb", "6c", 0, 0, 0.3332], ["Al", "3a", 0, 0, 0], ["I", "18f", 0.0269, 0.4115, 0.7737], ["O", "18f", 0.0406, 0.5681, 0.3668], ["O", "18f", 0.0626, 0.1511, 0.1038], ["O", "18f", 0.061, 0.5377, 0.1243]], "relaxed_in": "r²SCAN", "starting_structure": "a guess, made by putting other elements into another crystal's structure, and relaxing or resizing it with learned potentials"}, "values": {"magnetic_order": "ferromagnetic", "kind_of_order_is_decided_in_this_method": false, "net_moment_μB_per_formula_unit": 0.72, "magnetisation_T": 0.02, "site_moments_μB": {"O1": 0.05}, "spin_polarisation_at_fermi_level_percent": -16, "with_spin_orbit": {"net_spin_moment_μB_per_formula_unit": 0.73}, "without_it_on_the_same_k_points": {"net_spin_moment_μB_per_formula_unit": 0.74}}, "ground_state": {"method": "r²SCAN", "program": "dft", "energy_above_hull_meV_per_atom": 16}, "notes_on_the_results": {"notes": ["The polarisation is averaged over about 0.1 eV, and is negative since it favours the minority spin.", "The magnetic order is undecided, since no order with opposed spins was tried. The values are for parallel spins.", "The ground state's Fermi level lies about 0.1 eV below a gap of about 3.7 eV, with 1 hole between them for every 27 atoms. A functional without exact exchange, or a high symmetry, can spread out a carrier that the real crystal traps. The majority spin has a gap of 3.87 eV, with the Fermi level within 0.05 eV of its lower edge."]}}